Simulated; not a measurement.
{"formula": "Ga(SO4)(OH)", "space_group": "C2/c", "property": "effective masses", "method": {"name": "r²SCAN without spin–orbit coupling or phonons, as the bare bands' conductivity masses, averaged over each edge's carriers at 300 K", "program": "The DFT code and BoltzTraP2 26.3.1", "known_error": "In our tests against HSE06 with spin–orbit coupling, r²SCAN's mean masses were 8% off for the electrons of 12 semiconductors and 13% off for the holes of nine, which were mostly too light."}, "notes": ["A carrier's mass is the harmonic mean over directions.", "The distance to the next band is the least at one k-point, among the states within 0.1 eV of the edge.", "The remaining notes are on the crystal's structure and ground state.", "The gap in r²SCAN is typically 20 to 30% too narrow, by our tests."], "values": {"electron_mass_mₑ": 0.47, "electron_masses_by_direction_mₑ": {"at 14° from the normal to the bc plane": 0.41, "at 14° from c": 0.46, "along b": 0.59}, "electron_density_of_states_mass_mₑ": 0.47, "effective_density_of_conduction_states_at_300_K_per_cm3": 8.2e+18, "conduction_bottom_at": "Γ", "distance_to_the_next_conduction_band_eV": 3.02, "hole_mass_mₑ": 2.6, "hole_masses_by_direction_mₑ": {"at 3° from the normal to the bc plane": 1.7, "at 3° from c": 3.5, "along b": 3.7}, "hole_density_of_states_mass_mₑ": 4.6, "effective_density_of_valence_states_at_300_K_per_cm3": 2.5e+20, "valence_top_at": "Γ", "distance_to_the_next_valence_band_eV": 0.15}, "structure": {"cell": {"a": 7.291, "b": 7.135, "c": 7.161, "beta": 119.4}, "sites": [["Ga", "4a", 0, 0, 0], ["H", "4e", 0, 0.2269, 0.25], ["S", "4e", 0, 0.6175, 0.25], ["O", "4e", 0, 0.0912, 0.25], ["O", "8f", 0.0025, 0.2645, 0.9207], ["O", "8f", 0.1836, 0.4919, 0.3407]], "relaxed_in": "r²SCAN", "starting_structure": "a guess, made by putting other elements into another crystal's structure, and relaxing or resizing it with learned potentials"}, "ground_state": {"method": "r²SCAN", "program": "dft", "energy_above_hull_meV_per_atom": 0, "magnetic_order": "none"}, "run_times": {"this_property": ["r²SCAN single point with band energies, 5 runs (16 atoms, 64 k-points): from 6 s (bands at 294 k-points) to 14 s (bands at 320 k-points) on 16 vCPUs, summing to 52 s.", "BoltzTraP2, band interpolation and Boltzmann transport (16 atoms, 5 bands, 627 irreducible k-points): 11 s on 4 vCPUs (AMD EPYC).", "Together these used 15 vCPU-minutes."]}}